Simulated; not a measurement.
{"formula": "BeAs2", "space_group": "C2/c", "property": "a calculation that gave no result", "of": {"calculation": "a search for hops corrected by DFT", "settings": {"ion": "Be", "by": "interstitial", "charge": 0, "directions": 1}}, "method": {"name": "a search for hops corrected by DFT, for the crystal as relaxed in r²SCAN", "program": "UPET 0.3.1, and the DFT code"}, "structure": {"cell": {"a": 10.694, "b": 10.692, "c": 8.369, "beta": 108.61}, "sites": [["Be", "8f", 0.0826, 0.1862, 0.0755], ["Be", "8f", 0.17, 0.4389, 0.4242], ["As", "4e", 0, 0.0746, 0.25], ["As", "4e", 0, 0.5503, 0.25], ["As", "8f", 0.0798, 0.3125, 0.5705], ["As", "8f", 0.1691, 0.0627, 0.9273], ["As", "8f", 0.2381, 0.3122, 0.2504]], "relaxed_in": "r²SCAN", "starting_structure": "a guess, made by putting other elements into another crystal's structure, and relaxing or resizing it with learned potentials"}, "ground_state": {"method": "r²SCAN", "program": "dft", "energy_above_hull_meV_per_atom": 0, "magnetic_order": "none"}, "notes_on_the_results": {"notes": ["No barrier is given for interstitial Be in a neutral cell, since DFT moves the saddle's atoms so far from the learned potential's places that it may be another one. The search ran in the learned potential PET-MAD, in a supercell of 48 atoms that repeats every 9.9 Å, with the crystal's lattice held. The supercell is neutral, but its interstitial may pass charge to the crystal's bands, and a real one may be charged. As the potential relaxes it in this supercell, without DFT, the interstitial can rest in several forms. Form A is at (0.50, 0.31, 0.25), with 4 As at 2.33 Å and 2 Be at 2.61 Å. Form B, which is 0.08 eV higher, is at (0.27, 0.07, 0.25), with 5 As at 2.31 to 2.59 Å and 3 Be at 2.38 to 2.60 Å. Form C, which is 0.08 eV higher, is at (0.50, 0.17, 0.75), with 4 Be at 2.29 to 2.50 Å and 6 As at 2.40 to 2.72 Å. Form D, which is 0.19 eV higher, is at (0.36, 0.21, 0.08), with 1 Be at 2.10 Å and 6 As at 2.41 to 2.65 Å. Form E, which is 0.22 eV higher, is at (0.30, 0.14, 0.14), with 4 As at 2.21 to 2.53 Å and 2 Be at 2.32 Å. Form F, which is 0.22 eV higher, is at (0.56, 0.41, 0.08), with 1 Be at 2.11 Å and 6 As at 2.41 to 2.67 Å. Form G, which is 0.22 eV higher, is at (0.61, 0.03, 0.56), with 1 Be at 2.02 Å and 6 As at 2.36 to 2.60 Å. Form H is 0.23 eV higher. In r²SCAN, form C is the lowest, and form E is 0.09 eV higher, form B is 0.18 eV higher, form D is 0.21 eV higher and form A is 0.23 eV higher. Energies are counted from the interstitial's lowest form, and the potential's values, in the same supercell, are in brackets. Those values, all of the potential's other figures below and the lengths of the hops come from structures that the potential relaxed and DFT didn't. The potential's figures are counted from its own lowest form, which it puts 0.08 eV below the one that is lowest in r²SCAN. The interstitial's hops calculated in r²SCAN are one from form E to form D, of 1.20 Å, with its saddle at 0.19 eV (0.25); one from form B to form G, of 2.05 Å, at 0.22 eV (0.25); one from form B to form F, of 2.85 Å, at 0.23 eV (0.27); one from form D to form A, of 2.01 Å, at 0.25 eV (0.25); one from form D to form G, of 2.33 Å, at 0.28 eV (0.44); one from form A to form F, of 2.03 Å, at 0.28 eV (0.26); one from form E to form D, of 2.60 Å, at 0.39 eV (0.34); one from form E to form E, of 3.28 Å, at 0.39 eV (0.34); one from form D to form D, of 2.38 Å, at 0.39 eV (0.34). The potential's own energies, on structures that it relaxed and DFT didn't, give 0.34 eV in this supercell. Taken as they stand, DFT's give a path along [101] at 0.28 eV. That figure fails a check, so it may be far off, and doesn't count as a value. For such a defect a potential can be much farther from DFT than for a simple ion in a salt. In the supercell the potential has 0.34 eV for the saddle that limits its own easiest path, and on the same structures, with no atom moved, a second potential, PET-OMat, has 0.14 eV.", "The remaining notes are on the crystal's structure and ground state.", "At its size, the gap in r²SCAN is typically 20 to 40% too narrow, by our tests, and can be under half the real one."]}, "run_times": {"this_calculation": ["The learned potential PET-MAD, relaxations and nudged elastic bands for an interstitial's hops, then single points of the smaller cell in PET-OMat (49 atoms, at least 19 paths, minima and saddles relaxed again with 289 atoms): 7.0 min on 16 vCPUs (Intel Xeon).", "The learned potential PET-MAD, finite-difference Hessian to precondition DFT's steps, 14 runs (49 atoms): 43 to 56 s each on 4 vCPUs (AMD EPYC), summing to 11 min.", "r²SCAN single point, 41 runs (49 atoms, 6 k-points, spin-polarised): 16 to 66 s each on 16 vCPUs, summing to 18 min.", "Together these used 7.4 vCPU-hours."]}}